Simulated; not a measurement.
{"material": "P-3m1 PdTe₂(0001) on Pnma MoO₃(100)", "family": "metals on semiconductors and insulators", "design": {"substrate": "MoO3", "film": "PdTe2", "fit": 1}, "method": "One abrupt interface between two stoichiometric slabs in vacuum, at 0 K, with the film strained to the substrate. Indices are on the axes of each space group's standard setting. Each crystal was relaxed beforehand in r²SCAN+rVV10 in VASP. The learned potential PET-MAD ranked its faces and endings, and with D3 chose the arrangement, and but for magnetic metals and some other magnets set the film's thinning and inner displacements and each slab's far face, which DFT holds as they are. r²SCAN+rVV10 in our DFT code (PAW, 480 eV, dipole correction) relaxed up to 6 Å on each side of the interface, and the same atoms of each slab alone, for up to three pairs of endings. The values are those of the pair with the highest work of separation less the cost of its two cuts, which is the potential's less what the bare slabs gain in DFT. Band edges are those of the unstrained bulk crystals in HSE06, plus any spin–orbit shift from r²SCAN in VASP, lined up by the atoms' potentials in each slab's middle, and followed to the interface along any field there.", "check_against_measurements": {"summary": "The barriers were compared with published measurements on 249 pairs, whatever face was measured and with a pair's two barriers related by its measured gap, and were 0.45 eV off for electrons and 0.53 for holes (root mean square), with the largest misses on wide gaps. Their differences between two substrates under one metal beat predicting none, though for electrons only narrowly without the gaps of over 5 eV, but those between two metals on one substrate didn't: they were 0.44 eV off against 0.38, though 70% of those measured at 0.2 eV or more had the right sign. The works were compared with those of 62 pairs, mostly from liquid drops on ceramics or glass and then raised by 28% (the median by which the solid metals' calculated surface energies exceed their liquids' measured surface tensions), and were 0.76 J/m² too high on average, most of all on nitrides, SiC and diamond, and their differences were worse than predicting none (1.04 against 0.54 J/m²). The dipole is unchecked. Where two metals' barriers were calculated to differ by 0.65 eV or more, the measured difference was typically a third of that, so a ranking of metals is the calculation's, and may not hold in real contacts. The 25 electron barriers that were calculated at 0.6 eV or less, with 1.5 eV or more for holes, were 0.5 eV too low on average. About a fifth of the library was added after this comparison: most of its magnets, ordered alloys and semimetals, every crystal of over 24 atoms, and those with Pr, Nd or a noble gas. Eleven electron barriers with those metals, seven of them Cr's, were then 0.77 eV off, or 0.43 without Cr on BN, which was 2.2 eV too low. Three more were stopped unfinished.", "properties": {"electron barrier": {"bar": "missed, with an error in a change of substrate of 0.63 eV, against a bar of 0.40 and 1.31 for predicting no change", "least_change_taken_as_resolved": "0.65 eV"}, "hole barrier": {"bar": "missed, with an error in a change of substrate of 0.80 eV, against a bar of 0.40 and 1.71 for predicting no change", "least_change_taken_as_resolved": "0.8 eV"}}, "failed": {"a barrier's change between two metals on one substrate": "an error of 0.44 eV, against a bar of 0.40 and 0.38 for predicting no change", "work of separation": "an error in a change of 1.04 J/m², against a bar of 0.45 and 0.54 for predicting no change"}}, "known_limit": "Against measurements of liquid metals on crystals with a gap, this method's works of separation did worse than predicting no change. They are those of ideal, clean faces, and can be many times the measured ones, above all on diamond, SiC and nitrides.", "warnings": ["Nothing tests how far the two crystals would react in time, or whether this interface could be grown. Other faces, endings or oxygen contents can give very different values."], "caution": "Some of these results are doubtful; see the notes after them.", "substrate": {"formula": "MoO3", "space_group": "Pnma", "lattice_lengths_A": [13.616, 3.687, 3.901], "face": "(100)", "cells_in_the_ending": 1, "outer_planes_before_relaxing": "O, MoO at 1.8 Å, O at 2.2 Å", "on_the_relaxed_bare_face": "each element's outermost atom lies at a depth of 0.0 Å for O and 1.7 Å for Mo", "hse06_gap_eV": 3.2, "r2scan_rvv10_gap_without_spin_orbit_coupling_eV": 2.25, "spin_orbit_coupling_included": true, "bare_ionisation_energy_eV": 9.57, "bare_electron_affinity_eV": 6.37}, "film": {"formula": "PdTe2", "space_group": "P-3m1", "lattice_lengths_A": [4.056, 4.056, 5.169], "face": "(0001)", "cells_in_the_ending": 1, "outer_planes_before_relaxing": "Te, Pd at 1.4 Å, Te at 2.7 Å", "on_the_relaxed_bare_face": "each element's outermost atom lies at a depth of 0.0 Å for Te and 1.4 Å for Pd", "note": "The lattice lengths are the unstrained crystal's, and the bare levels the strained film's.", "bare_work_function_eV": 4.87}, "fit": "2 cells of PdTe₂(0001) on 2 of MoO₃(100), with [11-20] along [001], in 28.8 Å² and 66 atoms; the film is strained by +5.0% and −3.8% in the plane and −0.1% along its normal", "values": {"electron_barrier_eV": 0.27, "hole_barrier_eV": 2.93, "work_of_separation_J_per_m2": 0.37, "shortest_distance_across_A": 3.12, "interface_dipole_eV": -1.77}, "standard_errors": {"electron_barrier_eV": 0.2, "hole_barrier_eV": 0.2, "interface_dipole_eV": 0.2}, "definitions": {"electron_barrier_eV": "The substrate's conduction edge less the Fermi level.", "hole_barrier_eV": "The Fermi level less the substrate's valence edge.", "work_of_separation_J_per_m2": "The energy to part the interface into two relaxed slabs, with the film still strained.", "shortest_distance_across_A": "The shortest distance between an atom of the substrate and one of the film.", "interface_dipole_eV": "How far joining raises the film's levels against the substrate's, from where a common vacuum level puts them.", "standard_errors": "Rough allowances for tied endings, a field in a slab, charge in r²SCAN's bands or a semimetal's gap on the k-mesh. They aren't statistical, and leave out the method's own error."}, "search": ["the learned potential PET-MAD, with D3's dispersion, relaxed 32 placings, and has a work of separation of 0.47 J/m² for this one", "MoO₃ ends, before relaxing and in one cell of its face, in O, MoO at 1.8 Å, O at 2.2 Å", "PdTe₂ ends, before relaxing and in one cell of its face, in Te, Pd at 1.4 Å, Te at 2.7 Å"], "other_endings": [], "bonding": "shortest distance across 3.12 Å (Te–O, the film's atom first); contacts within 1.17 times their covalent radii and 0.7 Å of both atoms' shortest: none", "structure": {"cell_A": [[0.0, 3.901, 0.0], [-7.374, 0.0, 0.0], [0.0, 0.0, 50.4]], "symbols": "O Mo O O O O Mo O O Mo O O O O Mo O O Mo O O O O Mo O O Mo O O O O Mo O O Mo O O O O Mo O O Mo O O O O Mo O Te Pd Te Te Pd Te Te Pd Te Te Pd Te Te Pd Te Te Pd Te", "substrate_atoms": 48, "positions_from_the_learned_potential_A": [[-2.77, 0.11, 7.54], [-2.77, 0.28, 9.2], [-2.77, 2.02, 9.42], [-0.93, 3.89, 9.74], [-2.77, 0.0, 11.58], [-0.93, 1.88, 11.88], [-0.92, 3.61, 12.11], [-0.92, 3.77, 13.77], [-2.77, 1.82, 14.37], [-2.77, 1.65, 16.03], [-2.77, 3.82, 16.25], [-0.92, 1.95, 16.56], [-2.77, 1.95, 18.38], [-0.92, 0.08, 18.69], [-0.92, 2.25, 18.91], [-0.92, 2.08, 20.58], [-2.77, 0.13, 21.17], [-2.77, 0.27, 22.83], [-2.77, 2.0, 23.1], [-0.92, 3.88, 23.39], [-2.77, 3.87, 25.32], [-0.93, 1.85, 25.64], [-0.93, 3.58, 25.85], [-0.99, 3.75, 27.53], [-6.45, 0.11, 7.54], [-6.45, 0.28, 9.2], [-6.46, 2.02, 9.42], [-4.61, 3.89, 9.74], [-6.46, 0.0, 11.58], [-4.61, 1.88, 11.88], [-4.61, 3.61, 12.11], [-4.61, 3.77, 13.77], [-6.45, 1.82, 14.37], [-6.45, 1.65, 16.03], [-6.45, 3.82, 16.25], [-4.61, 1.95, 16.56], [-6.45, 1.95, 18.38], [-4.61, 0.08, 18.69], [-4.61, 2.25, 18.91], [-4.61, 2.08, 20.58], [-6.45, 0.13, 21.17], [-6.45, 0.26, 22.83], [-6.45, 2.0, 23.1], [-4.61, 3.88, 23.4], [-6.45, 3.87, 25.36], [-4.61, 1.85, 25.65], [-4.6, 3.58, 25.85], [-4.54, 3.76, 27.54], [-3.35, 3.79, 42.86], [-4.65, 1.84, 41.5], [-2.27, 1.84, 40.16], [-3.56, 3.8, 37.73], [-4.87, 1.85, 36.37], [-2.48, 1.85, 35.0], [-3.81, 3.8, 32.54], [-5.11, 1.85, 31.22], [-2.73, 1.84, 29.86], [-7.03, 1.84, 42.86], [-0.97, 3.79, 41.5], [-5.96, 3.79, 40.16], [-7.25, 1.85, 37.73], [-1.18, 3.8, 36.37], [-6.17, 3.8, 35.0], [-0.13, 1.84, 32.54], [-1.44, 3.8, 31.22], [-6.43, 3.8, 29.91]], "relaxed_positions_A": [[-2.77, 0.11, 7.54], [-2.77, 0.28, 9.2], [-2.77, 2.02, 9.42], [-0.93, 3.89, 9.74], [-2.77, 0.0, 11.58], [-0.93, 1.88, 11.88], [-0.92, 3.61, 12.11], [-0.92, 3.77, 13.77], [-2.77, 1.82, 14.37], [-2.77, 1.65, 16.03], [-2.77, 3.82, 16.25], [-0.92, 1.95, 16.56], [-2.77, 1.95, 18.38], [-0.92, 0.08, 18.69], [-0.92, 2.25, 18.91], [-0.92, 2.08, 20.58], [-2.77, 0.13, 21.17], [-2.77, 0.31, 22.84], [-2.77, 2.04, 23.05], [-0.92, 3.92, 23.37], [-2.77, 3.9, 25.16], [-0.92, 1.89, 25.53], [-0.93, 3.64, 25.72], [-1.0, 3.81, 27.39], [-6.45, 0.11, 7.54], [-6.45, 0.28, 9.2], [-6.46, 2.02, 9.42], [-4.61, 3.89, 9.74], [-6.46, 0.0, 11.58], [-4.61, 1.88, 11.88], [-4.61, 3.61, 12.11], [-4.61, 3.77, 13.77], [-6.45, 1.82, 14.37], [-6.45, 1.65, 16.03], [-6.45, 3.82, 16.25], [-4.61, 1.95, 16.56], [-6.45, 1.95, 18.38], [-4.61, 0.08, 18.69], [-4.61, 2.25, 18.91], [-4.61, 2.08, 20.58], [-6.45, 0.13, 21.17], [-6.45, 0.3, 22.83], [-6.45, 2.04, 23.06], [-4.61, 3.92, 23.38], [-6.45, 3.9, 25.22], [-4.61, 1.89, 25.54], [-4.6, 3.64, 25.72], [-4.53, 3.81, 27.4], [-3.35, 3.8, 42.86], [-4.66, 1.85, 41.51], [-2.27, 1.85, 40.17], [-3.56, 3.81, 37.74], [-4.87, 1.86, 36.37], [-2.49, 1.85, 35.01], [-3.84, 3.81, 32.51], [-5.13, 1.86, 31.18], [-2.74, 1.86, 29.82], [-7.03, 1.85, 42.86], [-0.97, 3.8, 41.51], [-5.96, 3.8, 40.17], [-7.25, 1.86, 37.74], [-1.18, 3.81, 36.37], [-6.17, 3.81, 35.01], [-0.15, 1.86, 32.51], [-1.46, 3.81, 31.18], [-6.45, 3.81, 29.86]], "largest_force_eV_per_A": 0.076}, "notes_on_the_results": {"warnings": ["The Fermi level has reached r²SCAN's own conduction band, whose carriers hold it back, so the barriers are less sure. The edges are read just behind the relaxed atoms."]}, "run_times": ["structure search with the learned potential PET-MAD and D3 (66 atoms): 174 s on 16 vCPUs (Intel Xeon).", "r²SCAN+rVV10 potentials and edges of a bulk crystal in our DFT code (16 atoms): 6 s on 16 vCPUs (AMD EPYC).", "HSE06 band edges of a bulk crystal in our DFT code (16 atoms): 13 s on 16 vCPUs (Intel Xeon).", "r²SCAN+rVV10 relaxation of a slab in our DFT code, 3 runs (18 to 66 atoms): 11 to 183 s each on 16 vCPUs (AMD EPYC, Intel Xeon).", "r²SCAN+rVV10 single point of a slab in our DFT code, 3 runs (18 to 66 atoms): 43 to 203 s each on 16 vCPUs (Intel Xeon)."]}